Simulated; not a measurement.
{"formula": "Ti2V3Ru", "space_group": "R-3m", "property": "plasma frequency and Fermi velocity", "method": {"name": "r²SCAN", "program": "The DFT code and BoltzTraP2 26.3.1", "known_error": "In our tests on 28 metals, its plasma frequencies missed the measured ones by 13% in the median and were mostly too high, most of all in the magnets Fe and FeSn, at 1.7 and 2.6 times the measured."}, "notes": ["BoltzTraP2 interpolated the bands from 231 irreducible k-points. The sums over the Fermi surface are at 300 K, without spin–orbit coupling. The plasma frequency is Drude's, unscreened. All electrons are taken to have one mean free path λ, which isn't calculated. Correlations that make electrons heavier are left out."], "structure": {"cell": {"a": 5.034, "c": 12.107}, "sites": [["Ti", "6c", 0, 0, 0.3752], ["V", "9d", 0.5, 0, 0.5], ["Ru", "3a", 0, 0, 0]], "relaxed_in": "r²SCAN", "starting_structure": "a guess, made by putting other elements into a known structure and scaling its cell"}, "values": {"plasma_frequency_eV": 3.35, "rms_fermi_velocity_1e5_m_per_s": 3.29, "resistivity_times_mean_free_path_1e-16_ohm_m2": 16.1, "lowest_plasma_frequency_eV": 3.22, "highest_plasma_frequency_eV": 3.6, "resistivity_times_mean_free_path_along_best_axis_1e-16_ohm_m2": 13.1, "resistivity_times_mean_free_path_along_worst_axis_1e-16_ohm_m2": 18.2}, "ground_state": {"method": "r²SCAN", "program": "dft", "energy_above_hull_meV_per_atom": 32, "magnetic_order": "none"}, "notes_on_the_results": {"notes": ["The plasma frequency is 3.22 eV in the ab plane and 3.60 along c, with a root mean square of 3.35. On their own k-mesh, these sums have 0.59 states per eV and atom at the Fermi level.", "The resistivity times λ is 18.2 × 10⁻¹⁶ Ω m² in the ab plane and 13.1 along c, with a harmonic mean of 16.1."]}, "run_times": {"this_property": ["r²SCAN single point with band energies, 3 runs (6 atoms, 8×8×8 k-mesh): from 19 s (bands at 111 k-points) to 30 s (bands at 320 k-points) on 4 vCPUs (Intel Xeon), summing to 72 s.", "BoltzTraP2, band interpolation and Boltzmann transport, 2 runs (6 atoms, 8 bands): 7 s (111 irreducible k-points) and 8 s (231 irreducible k-points) on 4 vCPUs (AMD EPYC).", "Together these used 5.8 vCPU-minutes."]}}